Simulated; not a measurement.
{"material": "Pnma PtSi(100) on Cmcm CaSO₄(100)", "family": "metals on semiconductors and insulators", "design": {"substrate": "CaSO4", "film": "PtSi", "fit": 1}, "method": "One abrupt interface between two stoichiometric slabs in vacuum, at 0 K, with the film strained to the substrate. Indices are on the axes of each space group's standard setting. Each crystal was relaxed beforehand in r²SCAN+rVV10 in VASP. The learned potential PET-MAD ranked its faces and endings, and with D3 chose the arrangement, and but for magnetic metals and some other magnets set the film's thinning and inner displacements and each slab's far face, which DFT holds as they are. r²SCAN+rVV10 in our DFT code (PAW, 480 eV, dipole correction) relaxed up to 6 Å on each side of the interface, and the same atoms of each slab alone, for up to three pairs of endings. The values are those of the pair with the highest work of separation less the cost of its two cuts, which is the potential's less what the bare slabs gain in DFT. Band edges are those of the unstrained bulk crystals in HSE06, plus any spin–orbit shift from r²SCAN in VASP, lined up by the atoms' potentials in each slab's middle, and followed to the interface along any field there.", "check_against_measurements": {"summary": "The barriers were compared with published measurements on 249 pairs, whatever face was measured and with a pair's two barriers related by its measured gap, and were 0.45 eV off for electrons and 0.53 for holes (root mean square), with the largest misses on wide gaps. Their differences between two substrates under one metal beat predicting none, though for electrons only narrowly without the gaps of over 5 eV, but those between two metals on one substrate didn't: they were 0.44 eV off against 0.38, though 70% of those measured at 0.2 eV or more had the right sign. The works were compared with those of 62 pairs, mostly from liquid drops on ceramics or glass and then raised by 28% (the median by which the solid metals' calculated surface energies exceed their liquids' measured surface tensions), and were 0.76 J/m² too high on average, most of all on nitrides, SiC and diamond, and their differences were worse than predicting none (1.04 against 0.54 J/m²). The dipole is unchecked. Where two metals' barriers were calculated to differ by 0.65 eV or more, the measured difference was typically a third of that, so a ranking of metals is the calculation's, and may not hold in real contacts. The 25 electron barriers that were calculated at 0.6 eV or less, with 1.5 eV or more for holes, were 0.5 eV too low on average. About a fifth of the library was added after this comparison: most of its magnets, ordered alloys and semimetals, every crystal of over 24 atoms, and those with Pr, Nd or a noble gas. Eleven electron barriers with those metals, seven of them Cr's, were then 0.77 eV off, or 0.43 without Cr on BN, which was 2.2 eV too low. Three more were stopped unfinished.", "properties": {"electron barrier": {"bar": "missed, with an error in a change of substrate of 0.63 eV, against a bar of 0.40 and 1.31 for predicting no change", "least_change_taken_as_resolved": "0.65 eV"}, "hole barrier": {"bar": "missed, with an error in a change of substrate of 0.80 eV, against a bar of 0.40 and 1.71 for predicting no change", "least_change_taken_as_resolved": "0.8 eV"}}, "failed": {"a barrier's change between two metals on one substrate": "an error of 0.44 eV, against a bar of 0.40 and 0.38 for predicting no change", "work of separation": "an error in a change of 1.04 J/m², against a bar of 0.45 and 0.54 for predicting no change"}}, "known_limit": "Against measurements of liquid metals on crystals with a gap, this method's works of separation did worse than predicting no change. They are those of ideal, clean faces, and can be many times the measured ones, above all on diamond, SiC and nitrides.", "warnings": ["Nothing tests how far the two crystals would react in time, or whether this interface could be grown. Other faces, endings or oxygen contents can give very different values."], "substrate": {"formula": "CaSO4", "space_group": "Cmcm", "lattice_lengths_A": [6.945, 6.18, 6.971], "face": "(100)", "cells_in_the_ending": 1, "outer_planes_before_relaxing": "O₂, Ca₂S₂O₄ at 1.2 Å, O₂ at 2.4 Å", "on_the_relaxed_bare_face": "each element's outermost atom lies at a depth of 0.0 Å for O, 1.1 Å for S and 1.2 Å for Ca", "hse06_gap_eV": 8.22, "r2scan_rvv10_gap_without_spin_orbit_coupling_eV": 6.95, "spin_orbit_coupling_included": false, "bare_ionisation_energy_eV": 8.83, "bare_electron_affinity_eV": 0.61}, "film": {"formula": "PtSi", "space_group": "Pnma", "lattice_lengths_A": [5.611, 3.606, 5.932], "face": "(100)", "cells_in_the_ending": 1, "outer_planes_before_relaxing": "Si, Pt₂ at 1.0 Å, Si at 2.0 Å, Si at 2.8 Å", "on_the_relaxed_bare_face": "each element's outermost atom lies at a depth of 0.0 Å for Si and 1.0 Å for Pt", "note": "The lattice lengths are the unstrained crystal's, and the bare levels the strained film's.", "bare_work_function_eV": 5.11}, "fit": "2 cells of PtSi(100) on 1 of CaSO₄(100), with [001] along [010], in 43.1 Å² and 112 atoms; the film is strained by +4.2% and −3.3% in the plane and +0.0% along its normal", "values": {"electron_barrier_eV": 3.65, "hole_barrier_eV": 4.57, "work_of_separation_J_per_m2": 0.73, "shortest_distance_across_A": 1.8, "interface_dipole_eV": 0.85}, "standard_errors": {}, "definitions": {"electron_barrier_eV": "The substrate's conduction edge less the Fermi level.", "hole_barrier_eV": "The Fermi level less the substrate's valence edge.", "work_of_separation_J_per_m2": "The energy to part the interface into two relaxed slabs, with the film still strained.", "shortest_distance_across_A": "The shortest distance between an atom of the substrate and one of the film.", "interface_dipole_eV": "How far joining raises the film's levels against the substrate's, from where a common vacuum level puts them."}, "search": ["the learned potential PET-MAD, with D3's dispersion, relaxed 32 placings, and has a work of separation of 0.88 J/m² for this one", "CaSO₄ ends, before relaxing and in one cell of its face, in O₂, Ca₂S₂O₄ at 1.2 Å, O₂ at 2.4 Å", "PtSi ends, before relaxing and in one cell of its face, in Si, Pt₂ at 1.0 Å, Si at 2.0 Å, Si at 2.8 Å"], "other_endings": [], "bonding": "shortest distance across 1.80 Å (Si–O, the film's atom first); contacts within 1.17 times their covalent radii and 0.7 Å of both atoms' shortest: Si–O 4.6 per nm² at 1.80–1.81 Å, Pt–Ca 7.0 per nm² at 3.09–3.30 Å", "structure": {"cell_A": [[6.18, 0.0, 0.0], [0.0, 6.971, 0.0], [0.0, 0.0, 48.0]], "symbols": "O O Ca Ca S S O O O O O O O O Ca Ca S S O O O O O O O O Ca Ca S S O O O O O O O O Ca Ca S S O O O O O O O O Ca Ca S S O O O O O O O O Ca Ca S S O O O O O O Si Pt Pt Si Si Pt Pt Si Si Pt Pt Si Si Pt Pt Si Si Pt Pt Si Si Pt Pt Si Si Pt Pt Si Si Pt Pt Si Si Pt Pt Si Si Pt Pt Si", "substrate_atoms": 72, "positions_from_the_learned_potential_A": [[0.05, 5.23, 6.82], [6.13, 1.75, 6.82], [4.07, 1.74, 8.06], [2.11, 5.23, 8.06], [0.93, 1.75, 7.88], [5.25, 5.23, 7.89], [4.33, 4.06, 7.83], [1.85, 2.92, 7.83], [1.85, 0.57, 7.82], [4.33, 6.4, 7.83], [0.19, 1.74, 9.18], [6.0, 5.23, 9.18], [3.03, 5.23, 10.27], [3.15, 1.74, 10.27], [0.92, 1.74, 11.44], [5.26, 5.23, 11.44], [4.03, 1.74, 11.46], [2.15, 5.23, 11.46], [1.27, 4.05, 11.45], [4.91, 2.93, 11.45], [4.91, 0.56, 11.45], [1.27, 6.41, 11.45], [3.16, 1.74, 12.65], [3.02, 5.23, 12.65], [6.11, 5.23, 13.75], [0.07, 1.74, 13.75], [4.01, 1.74, 14.94], [2.17, 5.23, 14.94], [0.94, 1.74, 14.94], [5.24, 5.23, 14.94], [4.36, 4.05, 14.94], [1.82, 2.92, 14.94], [1.82, 0.56, 14.94], [4.36, 6.41, 14.94], [0.07, 1.74, 16.12], [6.11, 5.23, 16.12], [3.02, 5.23, 17.22], [3.16, 1.74, 17.22], [0.92, 1.74, 18.41], [5.26, 5.23, 18.41], [4.03, 1.74, 18.41], [2.15, 5.23, 18.41], [1.27, 4.05, 18.41], [4.91, 2.92, 18.41], [4.91, 0.56, 18.41], [1.27, 6.41, 18.41], [3.16, 1.74, 19.6], [3.02, 5.23, 19.6], [6.11, 5.23, 20.69], [0.07, 1.74, 20.69], [4.02, 1.74, 21.76], [2.16, 5.23, 21.78], [0.91, 1.75, 21.92], [5.25, 5.23, 21.89], [4.37, 4.05, 21.92], [1.8, 2.93, 21.93], [1.8, 0.56, 21.94], [4.37, 6.41, 21.92], [0.01, 1.75, 23.09], [6.14, 5.23, 23.09], [2.97, 5.24, 24.16], [3.3, 1.75, 24.06], [0.76, 1.75, 26.19], [5.3, 5.24, 25.27], [4.11, 1.75, 25.25], [2.12, 5.24, 25.35], [1.28, 4.05, 25.48], [4.95, 2.94, 25.45], [4.95, 0.56, 25.45], [1.28, 6.43, 25.49], [3.09, 1.75, 26.41], [3.18, 5.24, 26.48], [4.06, 3.5, 41.18], [5.44, 5.24, 40.33], [1.84, 3.5, 40.21], [3.16, 5.24, 39.33], [0.03, 3.51, 38.6], [4.79, 5.25, 37.48], [2.37, 3.51, 37.39], [0.94, 5.25, 36.51], [4.07, 3.51, 35.68], [5.49, 5.24, 34.7], [1.73, 3.51, 34.63], [3.14, 5.24, 33.65], [0.09, 3.51, 32.85], [4.86, 5.25, 31.94], [2.43, 3.54, 31.86], [0.98, 5.25, 30.7], [4.1, 3.5, 30.04], [5.34, 5.24, 29.07], [1.8, 3.37, 29.06], [3.0, 5.25, 28.25], [4.06, 0.02, 41.18], [5.44, 1.76, 40.33], [1.84, 0.02, 40.21], [3.16, 1.76, 39.33], [0.03, 0.02, 38.6], [4.79, 1.77, 37.48], [2.37, 0.02, 37.39], [0.94, 1.76, 36.51], [4.07, 0.02, 35.68], [5.49, 1.76, 34.7], [1.73, 0.02, 34.63], [3.14, 1.75, 33.65], [0.09, 0.01, 32.85], [4.84, 1.76, 31.95], [2.43, 6.95, 31.86], [0.99, 1.76, 30.89], [4.1, 0.01, 30.04], [5.43, 1.76, 29.13], [1.8, 0.15, 29.06], [3.27, 1.76, 28.18]], "relaxed_positions_A": [[0.05, 5.23, 6.82], [6.13, 1.75, 6.82], [4.07, 1.74, 8.06], [2.11, 5.23, 8.06], [0.93, 1.75, 7.88], [5.25, 5.23, 7.89], [4.33, 4.06, 7.83], [1.85, 2.92, 7.83], [1.85, 0.57, 7.82], [4.33, 6.4, 7.83], [0.19, 1.74, 9.18], [6.0, 5.23, 9.18], [3.03, 5.23, 10.27], [3.15, 1.74, 10.27], [0.92, 1.74, 11.44], [5.26, 5.23, 11.44], [4.03, 1.74, 11.46], [2.15, 5.23, 11.46], [1.27, 4.05, 11.45], [4.91, 2.93, 11.45], [4.91, 0.56, 11.45], [1.27, 6.41, 11.45], [3.16, 1.74, 12.65], [3.02, 5.23, 12.65], [6.11, 5.23, 13.75], [0.07, 1.74, 13.75], [4.01, 1.74, 14.94], [2.17, 5.23, 14.94], [0.94, 1.74, 14.94], [5.24, 5.23, 14.94], [4.36, 4.05, 14.94], [1.82, 2.92, 14.94], [1.82, 0.56, 14.94], [4.36, 6.41, 14.94], [0.07, 1.74, 16.12], [6.11, 5.23, 16.12], [3.02, 5.23, 17.22], [3.16, 1.74, 17.22], [0.92, 1.74, 18.41], [5.26, 5.23, 18.41], [4.03, 1.74, 18.41], [2.15, 5.23, 18.41], [1.27, 4.05, 18.41], [4.91, 2.92, 18.41], [4.91, 0.56, 18.41], [1.27, 6.41, 18.41], [3.16, 1.74, 19.6], [3.02, 5.23, 19.6], [6.11, 5.23, 20.69], [0.07, 1.74, 20.69], [4.03, 1.74, 21.81], [2.15, 5.23, 21.85], [0.91, 1.74, 21.92], [5.24, 5.23, 21.89], [4.35, 4.05, 21.9], [1.81, 2.93, 21.92], [1.81, 0.56, 21.92], [4.35, 6.41, 21.89], [0.0, 1.74, 23.07], [6.11, 5.23, 23.09], [2.95, 5.24, 24.18], [3.38, 1.75, 24.07], [0.71, 1.75, 26.5], [5.31, 5.24, 25.37], [4.13, 1.75, 25.29], [2.12, 5.24, 25.39], [1.27, 4.05, 25.52], [4.97, 2.93, 25.5], [4.97, 0.57, 25.51], [1.28, 6.43, 25.52], [3.07, 1.75, 26.41], [3.2, 5.24, 26.49], [4.1, 3.5, 41.25], [5.49, 5.24, 40.39], [1.88, 3.5, 40.27], [3.21, 5.24, 39.39], [0.08, 3.51, 38.66], [4.84, 5.25, 37.54], [2.42, 3.51, 37.45], [0.99, 5.25, 36.57], [4.12, 3.51, 35.74], [5.54, 5.24, 34.76], [1.78, 3.51, 34.7], [3.19, 5.24, 33.71], [0.13, 3.51, 32.92], [4.92, 5.24, 32.02], [2.46, 3.53, 31.95], [1.05, 5.24, 30.7], [4.13, 3.49, 30.12], [5.33, 5.24, 29.18], [1.86, 3.36, 29.14], [3.04, 5.24, 28.29], [4.1, 0.02, 41.25], [5.49, 1.76, 40.39], [1.88, 0.02, 40.27], [3.21, 1.76, 39.39], [0.08, 0.02, 38.66], [4.84, 1.77, 37.54], [2.42, 0.02, 37.45], [0.99, 1.76, 36.57], [4.12, 0.02, 35.74], [5.54, 1.76, 34.76], [1.78, 0.02, 34.7], [3.19, 1.75, 33.71], [0.13, -0.0, 32.92], [4.91, 1.76, 32.03], [2.46, 6.94, 31.95], [1.04, 1.75, 30.93], [4.13, 0.01, 30.12], [5.44, 1.75, 29.23], [1.86, 0.14, 29.14], [3.32, 1.75, 28.21]], "largest_force_eV_per_A": 0.069}, "run_times": ["structure search with the learned potential PET-MAD and D3 (112 atoms): 399 s on 16 vCPUs (AMD EPYC).", "r²SCAN+rVV10 potentials and edges of a bulk crystal in our DFT code (12 atoms): 5 s on 16 vCPUs (AMD EPYC).", "HSE06 band edges of a bulk crystal in our DFT code (12 atoms): 8 s on 16 vCPUs (AMD EPYC).", "r²SCAN+rVV10 relaxation of a slab in our DFT code, 3 runs (40 to 112 atoms): 46 to 655 s each on 16 vCPUs (Intel Xeon).", "r²SCAN+rVV10 single point of a slab in our DFT code, 3 runs (40 to 112 atoms): 95 to 250 s each on 16 vCPUs (Intel Xeon)."]}